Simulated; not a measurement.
{"series": "Wet etching by HO₂⁻, as an oxidant, with 3 further water molecules: Si–CH₃, with OH or OSiH₃ on the centre", "what_changes": "the number of OSiH₃ groups on the centre", "about": "These values are gathered from the members' own records, and the series may have further members that aren't given here. A pair of members is compared in the methods that have both. The methods disagree on it if two put it in opposite orders, each by more than any stated margin, and it's otherwise too close to tell if one is within that margin. Signs are counted likewise. A percentage is null where the mean size is within the margin. Agreement between methods doesn't show that they're right.", "quantities": [{"quantity": "the free-energy barrier at 25 °C, in kJ/mol, as the largest rise from the separate reactants, their complex or an intermediate", "methods_and_checks": ["Each cluster is a free molecule, whose name gives the bond that breaks after a dash, or as atoms 1 and 2 of its SMILES, and one step's rate isn't a film's etch rate. The functionals' values are def2-TZVPD single points by PySCF 2.15.1, in SMD water unless another continuum is named, on B3LYP-D4's structures, which a learned potential proposed, and with B3LYP-D4's vibrations. Any CCSD(T) is Psi4 1.11's DLPNO, with MP2's correction to the basis limit and ωB97M-V's solvation. The separate reactants are the cluster alone, and the etchant with its waters, each at 1 mol/L but for water, which is pure. Every method's barrier is along the path whose top is the lowest found by ωB97M-V, though it may start from a minimum beside that path, and every method's highest free energy is on that same path, which needn't be the lowest by the other methods. These calculations missed their check against measurements. ωB97M-V's barriers are 13 kJ/mol (17%) off on average for molecules in water, and order 49 of 53 clearly different pairs rightly, but its differences are about as far off as the measured ones are large. Against films' etch rates it's 27 kJ/mol (30%) off for Si, Ge and their compounds, and 44 (54%) too low for metals' oxides. It orders only 24 of 35 clear pairs of films rightly, and wrongly makes nitride faster than silica in dilute HF, and Ge slower than Si in H₂O₂.", "In our oxidations by peroxides, ωB97M-V is on average 14 kJ/mol (about 12% of the barrier) above CCSD(T) at 100 highest saddles whose O–O is over 1.7 Å, by up to 49, but on average level with it at 292 shorter ones. So a barrier with a long O–O is probably too high, and its choice between two mechanisms with unlike O–O lengths is unreliable.", "The products' complex is the lowest oxidised form that was found, which may lie further steps beyond the last saddle."], "members": [{"member": "Si(OH)₃–CH₃", "note": "Oxidation in several steps.", "ωB97M-V": 133.0, "PBE0-D3(BJ)": 114.4, "r²SCAN-D4": 74.9, "LC-ωPBE-D3(BJ)": 164.0, "CCSD(T)": 112.0, "ωB97M-V in C-PCM": 126.1}, {"member": "Si(OSiH₃)(OH)₂–CH₃", "note": "Oxidation in several steps.", "ωB97M-V": 132.8, "PBE0-D3(BJ)": 117.5, "r²SCAN-D4": 77.5, "LC-ωPBE-D3(BJ)": 163.8, "ωB97M-V in C-PCM": 126.4}, {"member": "Si(OSiH₃)₂(OH)–CH₃", "note": "Oxidation in several steps.", "ωB97M-V": 137.9, "PBE0-D3(BJ)": 121.1, "r²SCAN-D4": 78.3, "LC-ωPBE-D3(BJ)": 168.8, "ωB97M-V in C-PCM": 128.5}, {"member": "Si(OSiH₃)₃–CH₃", "note": "Oxidation in several steps.", "ωB97M-V": 134.1, "PBE0-D3(BJ)": 115.9, "r²SCAN-D4": 72.0, "LC-ωPBE-D3(BJ)": 163.2, "ωB97M-V in C-PCM": 129.3}], "agreement": {"margin": 4.0, "all methods": {"on_each_member's_sign": {"agree": 4, "disagree": 0}, "on_each_pair's_order": {"agree": 0, "disagree": 0, "too_close_to_tell": 6}}, "PBE0-D3(BJ) against ωB97M-V": {"on_each_member's_sign": {"agree": 4, "disagree": 0}, "on_each_pair's_order": {"agree": 1, "disagree": 0, "too_close_to_tell": 5}, "mean_difference": -17.2, "mean_absolute_difference_as_percent_of_the_mean_size": 12.8, "mean_absolute_difference_in_changes_between_members_as_percent_of_their_mean_size": null}, "r²SCAN-D4 against ωB97M-V": {"on_each_member's_sign": {"agree": 4, "disagree": 0}, "on_each_pair's_order": {"agree": 0, "disagree": 0, "too_close_to_tell": 6}, "mean_difference": -58.8, "mean_absolute_difference_as_percent_of_the_mean_size": 43.7, "mean_absolute_difference_in_changes_between_members_as_percent_of_their_mean_size": null}, "LC-ωPBE-D3(BJ) against ωB97M-V": {"on_each_member's_sign": {"agree": 4, "disagree": 0}, "on_each_pair's_order": {"agree": 2, "disagree": 0, "too_close_to_tell": 4}, "mean_difference": 30.5, "mean_absolute_difference_as_percent_of_the_mean_size": 22.7, "mean_absolute_difference_in_changes_between_members_as_percent_of_their_mean_size": null}, "ωB97M-V in C-PCM against ωB97M-V": {"on_each_member's_sign": {"agree": 4, "disagree": 0}, "on_each_pair's_order": {"agree": 0, "disagree": 0, "too_close_to_tell": 6}, "mean_difference": -6.88, "mean_absolute_difference_as_percent_of_the_mean_size": 5.1, "mean_absolute_difference_in_changes_between_members_as_percent_of_their_mean_size": null}}}, {"quantity": "the path's highest free energy above the separate reactants at 25 °C, in kJ/mol", "methods_and_checks": ["Each cluster is a free molecule, whose name gives the bond that breaks after a dash, or as atoms 1 and 2 of its SMILES, and one step's rate isn't a film's etch rate. The functionals' values are def2-TZVPD single points by PySCF 2.15.1, in SMD water unless another continuum is named, on B3LYP-D4's structures, which a learned potential proposed, and with B3LYP-D4's vibrations. Any CCSD(T) is Psi4 1.11's DLPNO, with MP2's correction to the basis limit and ωB97M-V's solvation. The separate reactants are the cluster alone, and the etchant with its waters, each at 1 mol/L but for water, which is pure. Every method's barrier is along the path whose top is the lowest found by ωB97M-V, though it may start from a minimum beside that path, and every method's highest free energy is on that same path, which needn't be the lowest by the other methods. These calculations missed their check against measurements. ωB97M-V's barriers are 13 kJ/mol (17%) off on average for molecules in water, and order 49 of 53 clearly different pairs rightly, but its differences are about as far off as the measured ones are large. Against films' etch rates it's 27 kJ/mol (30%) off for Si, Ge and their compounds, and 44 (54%) too low for metals' oxides. It orders only 24 of 35 clear pairs of films rightly, and wrongly makes nitride faster than silica in dilute HF, and Ge slower than Si in H₂O₂.", "In our oxidations by peroxides, ωB97M-V is on average 14 kJ/mol (about 12% of the barrier) above CCSD(T) at 100 highest saddles whose O–O is over 1.7 Å, by up to 49, but on average level with it at 292 shorter ones. So a barrier with a long O–O is probably too high, and its choice between two mechanisms with unlike O–O lengths is unreliable.", "The products' complex is the lowest oxidised form that was found, which may lie further steps beyond the last saddle."], "members": [{"member": "Si(OH)₃–CH₃", "ωB97M-V": 133.0, "PBE0-D3(BJ)": 114.4, "r²SCAN-D4": 72.5, "LC-ωPBE-D3(BJ)": 164.0, "CCSD(T)": 112.0, "ωB97M-V in C-PCM": 124.4}, {"member": "Si(OSiH₃)(OH)₂–CH₃", "ωB97M-V": 132.8, "PBE0-D3(BJ)": 114.6, "r²SCAN-D4": 72.0, "LC-ωPBE-D3(BJ)": 163.8, "ωB97M-V in C-PCM": 123.5}, {"member": "Si(OSiH₃)₂(OH)–CH₃", "ωB97M-V": 137.9, "PBE0-D3(BJ)": 121.1, "r²SCAN-D4": 78.3, "LC-ωPBE-D3(BJ)": 168.8, "ωB97M-V in C-PCM": 128.5}, {"member": "Si(OSiH₃)₃–CH₃", "ωB97M-V": 134.1, "PBE0-D3(BJ)": 115.9, "r²SCAN-D4": 72.0, "LC-ωPBE-D3(BJ)": 163.2, "ωB97M-V in C-PCM": 129.3}], "agreement": {"margin": 4.0, "all methods": {"on_each_member's_sign": {"agree": 4, "disagree": 0}, "on_each_pair's_order": {"agree": 2, "disagree": 0, "too_close_to_tell": 4}}, "PBE0-D3(BJ) against ωB97M-V": {"on_each_member's_sign": {"agree": 4, "disagree": 0}, "on_each_pair's_order": {"agree": 2, "disagree": 0, "too_close_to_tell": 4}, "mean_difference": -18.0, "mean_absolute_difference_as_percent_of_the_mean_size": 13.4, "mean_absolute_difference_in_changes_between_members_as_percent_of_their_mean_size": null}, "r²SCAN-D4 against ωB97M-V": {"on_each_member's_sign": {"agree": 4, "disagree": 0}, "on_each_pair's_order": {"agree": 2, "disagree": 0, "too_close_to_tell": 4}, "mean_difference": -60.8, "mean_absolute_difference_as_percent_of_the_mean_size": 45.2, "mean_absolute_difference_in_changes_between_members_as_percent_of_their_mean_size": null}, "LC-ωPBE-D3(BJ) against ωB97M-V": {"on_each_member's_sign": {"agree": 4, "disagree": 0}, "on_each_pair's_order": {"agree": 2, "disagree": 0, "too_close_to_tell": 4}, "mean_difference": 30.5, "mean_absolute_difference_as_percent_of_the_mean_size": 22.7, "mean_absolute_difference_in_changes_between_members_as_percent_of_their_mean_size": null}, "ωB97M-V in C-PCM against ωB97M-V": {"on_each_member's_sign": {"agree": 4, "disagree": 0}, "on_each_pair's_order": {"agree": 2, "disagree": 0, "too_close_to_tell": 4}, "mean_difference": -8.02, "mean_absolute_difference_as_percent_of_the_mean_size": 6.0, "mean_absolute_difference_in_changes_between_members_as_percent_of_their_mean_size": null}}}]}